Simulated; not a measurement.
{"series": "Adsorption of ethyl compounds, EtX, on bare wurtzite ZnO(10-10)", "what_changes": "the head group X", "about": "These values are gathered from the members' own records, and the series may have further members that aren't given here. A pair of members is compared in the methods that have both. The methods disagree on it if two put it in opposite orders, each by more than any stated margin, and it's otherwise too close to tell if one is within that margin. Signs are counted likewise. A percentage is null where the mean size is within the margin. Agreement between methods doesn't show that they're right.", "quantities": [{"quantity": "adsorption energy, in eV", "methods_and_checks": ["Plane-wave PAW DFT, with one adsorbate in a periodic slab's cell. A learned potential proposed the poses, r²SCAN+rVV10 relaxed the best, and the other functionals took its lowest structure, which they relaxed again on metals and left as it was elsewhere, so another form may be lower in them. Each value is for the lowest structure found in which the adsorbate stays whole, counted from the clean slab and the free adsorbate, and is negative for binding. A member that reacted in every start, or in effect in its lowest structure, is missing. Reactions weren't searched for and no barrier was calculated, so a member with no remark on a lower product may be only metastable too. Members can also differ in their cell, as each one's coverage shows, and unlike surfaces in their slab's thickness and in how fully they're ended."], "members": [{"member": "C2H6", "note": "0.7 per nm²; H partly bonded to the surface's Zn at 2.18 Å", "r²SCAN+rVV10": -0.47, "rev-vdW-DF2": -0.33, "RPBE-D3": -0.45, "HSE06-D3": -0.44, "ωB97M-V": -0.45}, {"member": "EtOH", "note": "0.7 per nm²; O bonded to the surface's Zn at 2.02 Å, hydrogen-bonded", "r²SCAN+rVV10": -1.57, "rev-vdW-DF2": -1.37, "RPBE-D3": -1.46, "HSE06-D3": -1.49, "ωB97M-V": -1.53}, {"member": "EtSH", "note": "0.7 per nm²; S bonded to the surface's Zn at 2.40 Å; the search also met a lower product of a reaction, at -1.74 eV in r²SCAN+rVV10; its class is unchecked against measurements", "r²SCAN+rVV10": -1.25, "rev-vdW-DF2": -1.09, "RPBE-D3": -1.18, "HSE06-D3": -1.21, "ωB97M-V": -1.16}], "agreement": {"margin": 0.05, "all methods": {"on_each_member's_sign": {"agree": 3, "disagree": 0}, "on_each_pair's_order": {"agree": 3, "disagree": 0}}, "rev-vdW-DF2 against r²SCAN+rVV10": {"on_each_member's_sign": {"agree": 3, "disagree": 0}, "on_each_pair's_order": {"agree": 3, "disagree": 0}, "mean_difference": 0.167, "mean_absolute_difference_as_percent_of_the_mean_size": 15.2, "mean_absolute_difference_in_changes_between_members_as_percent_of_their_mean_size": 5.5}, "RPBE-D3 against r²SCAN+rVV10": {"on_each_member's_sign": {"agree": 3, "disagree": 0}, "on_each_pair's_order": {"agree": 3, "disagree": 0}, "mean_difference": 0.0667, "mean_absolute_difference_as_percent_of_the_mean_size": 6.1, "mean_absolute_difference_in_changes_between_members_as_percent_of_their_mean_size": 8.2}, "HSE06-D3 against r²SCAN+rVV10": {"on_each_member's_sign": {"agree": 3, "disagree": 0}, "on_each_pair's_order": {"agree": 3, "disagree": 0}, "mean_difference": 0.05, "mean_absolute_difference_as_percent_of_the_mean_size": 4.6, "mean_absolute_difference_in_changes_between_members_as_percent_of_their_mean_size": 4.5}, "ωB97M-V against r²SCAN+rVV10": {"on_each_member's_sign": {"agree": 3, "disagree": 0}, "on_each_pair's_order": {"agree": 3, "disagree": 0}, "mean_difference": 0.05, "mean_absolute_difference_as_percent_of_the_mean_size": 4.6, "mean_absolute_difference_in_changes_between_members_as_percent_of_their_mean_size": 6.4}}}]}